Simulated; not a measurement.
{"material": "amorphous Mg₄₈Al₂₇Si₁₅Ti₁₀ oxide", "family": "silicate, aluminate and oxynitride glasses", "design": {"Al": 27, "Mg": 48, "Sr": 0, "La": 0, "Y": 0, "Sc": 0, "Ta": 0, "Ti": 10, "nitrogen": 0}, "nominal_atomic_percent": {"Mg": 20.13, "Al": 11.32, "Si": 6.29, "Ti": 4.19, "O": 58.07}, "method": "One small cell of this glass, which a learned potential quenched from the melt. r²SCAN in the DFT code relaxed the atoms without spin, in a cell whose volume the potential had set, and HSE06 was run on the result. A gap lies between a cell's highest filled and lowest empty levels at Γ, so tail and defect states count. The formation energy is from the elements' crystals and O₂ and N₂ molecules, with no correction. The quench is many orders of magnitude faster than any real melt's, and the glass has no hydrogen or pores, so a deposited film may be denser or lighter. This composition may crystallise or unmix when it is really melted.", "check_against_measurements": "None of these values has been checked against measurements.", "atoms_in_the_cell": {"Al": 10, "Mg": 16, "O": 47, "Si": 5, "Ti": 3}, "shows_crystalline_order": false, "formation_energy_ev_per_atom": -2.994, "r2scan_gap_ev": 3.626, "hse06_gap_ev": 4.981, "relaxation": {"converged": true, "steps": 6, "energy_change_ev": -0.09, "largest_force_left_ev_per_angstrom": 0.018}, "structure_from_the_learned_potential": {"cubic_cell_side_angstrom": 9.855, "positions_angstrom": {"Al": [[9.198, 3.272, 3.35], [4.017, 5.711, 9.124], [1.26, 7.724, 5.558], [3.015, 2.169, 4.003], [4.185, 8.45, 6.223], [1.815, 4.94, 4.163], [4.061, 8.638, 0.172], [7.202, 7.575, 3.358], [5.373, 2.52, 8.328], [2.537, 6.625, 1.539]], "Mg": [[9.605, 1.708, 8.947], [2.112, 1.032, 1.16], [7.034, 7.1, 0.067], [4.246, 3.629, 6.035], [1.389, 6.767, 8.838], [9.341, 8.744, 0.916], [6.718, 4.388, 0.81], [9.199, 5.654, 1.609], [5.66, 5.696, 6.949], [1.881, 3.755, 1.28], [4.907, 2.762, 2.13], [8.596, 0.229, 5.095], [6.736, 9.038, 7.81], [7.652, 3.027, 6.372], [2.051, 3.599, 7.985], [3.812, 8.525, 3.583]], "O": [[7.251, 1.634, 5.136], [1.157, 1.833, 7.296], [8.233, 0.718, 0.446], [3.43, 8.121, 1.748], [7.356, 9.243, 3.833], [5.799, 0.985, 2.213], [3.711, 2.324, 7.755], [2.42, 0.519, 3.954], [0.792, 9.714, 2.024], [8.604, 3.193, 8.106], [4.971, 5.213, 5.059], [2.943, 7.656, 5.195], [8.383, 5.548, 6.939], [5.456, 7.138, 3.331], [5.538, 7.692, 7.023], [6.195, 0.971, 8.332], [3.606, 4.976, 7.602], [8.524, 9.641, 6.958], [8.41, 8.064, 8.912], [8.823, 3.999, 4.955], [0.678, 6.016, 5.115], [3.389, 0.368, 9.772], [1.394, 2.45, 9.825], [8.194, 3.884, 2.093], [5.719, 5.742, 9.414], [9.783, 1.604, 3.823], [0.71, 5.01, 8.306], [5.359, 4.639, 2.402], [2.951, 2.482, 2.27], [3.096, 9.434, 7.138], [8.01, 6.558, 4.539], [3.079, 5.825, 3.206], [2.454, 3.543, 4.975], [5.837, 8.795, 0.088], [4.724, 2.277, 4.316], [5.976, 3.648, 7.122], [0.623, 7.731, 7.2], [0.375, 8.958, 4.625], [0.607, 9.633, 8.955], [4.891, 9.462, 4.933], [2.976, 5.169, 0.595], [0.763, 4.358, 2.848], [8.298, 5.356, 9.664], [8.005, 7.307, 1.806], [5.719, 2.739, 0.229], [0.871, 6.856, 0.996], [3.274, 7.342, 9.127]], "Si": [[9.483, 8.807, 7.933], [4.806, 5.642, 3.529], [8.965, 4.755, 8.32], [0.858, 0.265, 3.566], [8.915, 5.57, 5.373]], "Ti": [[6.475, 0.8, 0.409], [6.022, 0.79, 4.122], [2.45, 0.885, 8.108]]}}, "structure_relaxed_by_dft": {"cubic_cell_side_angstrom": 9.855, "positions_angstrom": {"Al": [[9.197, 3.267, 3.35], [4.008, 5.703, 9.141], [1.271, 7.743, 5.57], [3.009, 2.169, 3.999], [4.183, 8.472, 6.233], [1.828, 4.946, 4.143], [4.054, 8.658, 0.179], [7.209, 7.582, 3.363], [5.369, 2.51, 8.328], [2.549, 6.639, 1.513]], "Mg": [[9.621, 1.717, 8.931], [2.11, 1.024, 1.129], [7.03, 7.085, 0.07], [4.277, 3.598, 5.987], [1.394, 6.764, 8.838], [9.367, 8.7, 0.927], [6.717, 4.364, 0.806], [9.2, 5.639, 1.619], [5.595, 5.697, 6.965], [1.891, 3.734, 1.263], [4.897, 2.756, 2.141], [8.592, 0.233, 5.101], [6.735, 9.035, 7.806], [7.645, 3.04, 6.383], [2.051, 3.61, 7.933], [3.843, 8.491, 3.59]], "O": [[7.246, 1.644, 5.137], [1.143, 1.843, 7.293], [8.202, 0.709, 0.445], [3.41, 8.153, 1.762], [7.353, 9.242, 3.849], [5.798, 0.979, 2.232], [3.704, 2.339, 7.726], [2.426, 0.516, 3.966], [0.786, 9.727, 2.026], [8.605, 3.199, 8.107], [4.962, 5.214, 5.057], [2.956, 7.657, 5.205], [8.393, 5.548, 6.94], [5.465, 7.133, 3.327], [5.52, 7.696, 7.032], [6.205, 0.973, 8.338], [3.596, 4.995, 7.608], [8.53, 9.645, 6.968], [8.415, 8.059, 8.92], [8.838, 3.997, 4.961], [0.695, 6.025, 5.119], [3.391, 0.374, 9.748], [1.4, 2.441, 9.8], [8.182, 3.872, 2.101], [5.716, 5.731, 9.395], [9.78, 1.596, 3.823], [0.713, 5.009, 8.33], [5.374, 4.631, 2.399], [2.947, 2.47, 2.268], [3.053, 9.449, 7.101], [8.032, 6.551, 4.527], [3.087, 5.84, 3.193], [2.458, 3.554, 4.971], [5.84, 8.787, 0.09], [4.714, 2.282, 4.334], [5.962, 3.651, 7.118], [0.626, 7.748, 7.209], [0.373, 8.962, 4.619], [0.598, 9.644, 8.968], [4.899, 9.465, 4.937], [2.973, 5.158, 0.602], [0.76, 4.367, 2.836], [8.302, 5.343, 9.671], [8.007, 7.296, 1.813], [5.704, 2.72, 0.232], [0.868, 6.869, 0.996], [3.265, 7.33, 9.182]], "Si": [[9.481, 8.816, 7.957], [4.82, 5.637, 3.522], [8.973, 4.755, 8.324], [0.875, 0.27, 3.567], [8.921, 5.568, 5.379]], "Ti": [[6.467, 0.786, 0.415], [6.023, 0.798, 4.124], [2.46, 0.919, 8.083]]}}, "run_times": ["a learned potential's quench at 7 K/ps in LAMMPS, 4 melts to a run, 4 runs (396 to 403 atoms): 4,832 to 4,891 s each on 4 vCPUs (AMD EPYC).", "a learned potential's quench of 6 small cells in LAMMPS (81 atoms): 239 s on 4 vCPUs (AMD EPYC).", "r²SCAN relaxation, 6 runs (79 to 83 atoms): 29 to 196 s each on 16 vCPUs (AMD EPYC, Intel Xeon).", "r²SCAN single point, 6 runs (79 to 83 atoms): 8 to 26 s each on 16 vCPUs (AMD EPYC, Intel Xeon).", "HSE06 single point, 6 runs (79 to 83 atoms): 29 to 112 s each on 16 vCPUs (AMD EPYC)."]}